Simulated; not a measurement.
{"formula": "Ti4Mn3Al", "space_group": "P4/mmm", "property": "magnetocrystalline anisotropy and orbital moments", "method": {"name": "r²SCAN with spin–orbit coupling, in the projected form, by second variation, summed by tetrahedra", "program": "dft", "known_error": "On 20 ferromagnetic metals in our tests, given their measured structures and orders, it had the measured easy direction for 16 and the anisotropy constant within a factor of two for 10, but another order can reverse its sign. r²SCAN has no unique form for spins that can tilt. On 60 random magnets with small cells, in the DFT code but with smearing, older PAW data and coarser k-meshes, the spin–orbit part in its multicollinear form, which we trust less, differed from the projected form's by a median of 21%, and had the other sign for 6. In the projected form, second variation came within 10% of self-consistent runs for 56 of the 58 of those that had both."}, "notes": ["The anisotropy is for 0 K, and includes the dipolar energy. We haven't tested the orbital moments against measurements.", "An element's sites are numbered as they come in the structure.", "The remaining notes are on the crystal's structure and ground state.", "r²SCAN can give a metal moments that are too large, or that the real one lacks, and can choose the wrong order."], "caution": "The crystal's structure or ground state is in some doubt; see the notes after the results.", "structure": {"cell": {"a": 3.043, "c": 12.296}, "sites": [["Ti", "2g", 0, 0, 0.1308], ["Ti", "2g", 0, 0, 0.359], ["Mn", "1c", 0.5, 0.5, 0], ["Mn", "2h", 0.5, 0.5, 0.25], ["Al", "1d", 0.5, 0.5, 0.5]], "relaxed_in": "r²SCAN", "starting_structure": "a guess, made by putting other elements into another crystal's structure, and relaxing or resizing it with learned potentials"}, "values": {"anisotropy_constant_MJ_per_m3": -0.063, "anisotropy_energy_meV_per_magnetic_atom": -0.015, "easy_plane_at_right_angles_to": "c", "direction_is_clear_of_the_k_point_error": true, "spin_magnetisation_T": 0.17, "orbital_moments_μB": {"spins along c": {"Ti1": -0.009, "Ti2": -0.004, "Mn1": 0.008, "Mn2": 0.01}, "spins along a": {"Ti1": -0.009, "Ti2": -0.003, "Mn1": 0.01, "Mn2": 0.006}}}, "ground_state": {"method": "r²SCAN", "program": "dft", "energy_above_hull_meV_per_atom": 24, "magnetic_order": "ferrimagnetic", "kind_of_order_is_decided_in_this_method": false}, "notes_on_the_results": {"notes": ["Spin–orbit coupling is added to the collinear state by second variation. In r²SCAN the spin moments within atomic spheres are Ti1 −0.64, Ti2 −0.21, Mn1 2.93, Mn2 0.58 μB. The magnetic atoms are taken to be those of Mn1 and Mn2.", "The spins lie in the plane at right angles to c. Along c they cost 0.0148 meV per magnetic atom more, so K = −0.063 MJ/m³, to within about 0.006 from the k-points and how they are summed.", "In meV per magnetic atom, the energy along a less that along c is made of −0.0004 from spin–orbit coupling in second variation with smearing, +0.0008 from removing the smearing and −0.0152 from the dipolar fields between the atoms (without a sample's shape). Half the change in each element's spin–orbit energy is Ti +0.0023, Mn −0.0022, Al −0.0001. That splits what two elements cause together equally between them, and would add up to the first part if second order were exact. The shares leave out what removing the smearing adds, so they are at best a rough guide to which element causes the anisotropy.", "Orbital moments are means over a site's atoms, projected on orthogonalised (Löwdin) atomic orbitals, in second variation, and positive where parallel to the atom's spin.", "The anisotropy field 2|K|/M would be 0.94 T, but no field, magnetic hardness or energy product is given as a value where μ₀M is under 0.2 T.", "The dipolar part is summed over the spin density of the run without spin–orbit coupling. It leaves out each atom's field on itself, taking an atom to be all the points that lie nearest to it. With touching spheres as the atoms, it would be −0.0144 meV per magnetic atom, in place of −0.0152.", "In its projected form, r²SCAN sees the spin density only along the direction that is being tested, so a tilt of the spins away from that direction has no exchange field.", "By the DFT code's own check, second variation's spin–orbit part may be off even in sign, through terms of higher order in the coupling or too coarse a k-mesh.", "The finest k-mesh has 3,456 points. The directions' energies are summed on it by tetrahedra, which have no smearing but converge more slowly with the k-mesh. The density, the spin and orbital moments and the elements' shares have a Gaussian smearing of 0.1 eV. The PAW data and the cutoff, of 528 eV, are the defaults of the DFT code.", "The remaining notes are on the crystal's structure and ground state.", "The magnetic order is undecided, since the lowest states are too close to rank with confidence."]}, "run_times": {"this_property": ["r²SCAN single point (8 atoms, 432 k-points, spin-polarised): 29 s on 4 vCPUs (Intel Xeon).", "NumPy and SciPy, dipolar sum over the spin density: 4 s on 4 vCPUs (Intel Xeon).", "r²SCAN single point with force-theorem magnetic anisotropy, continued from the converged state (8 atoms, 432 k-points, 3,456-point k-mesh for the non-self-consistent bands, spin-polarised): 3.5 min on 4 vCPUs (Intel Xeon).", "Together these used 16 vCPU-minutes."]}}